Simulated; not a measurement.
{"formula": "SrSc4Cu5", "space_group": "P4/mmm", "property": "plasma frequency and Fermi velocity", "method": {"name": "r²SCAN", "program": "The DFT code and BoltzTraP2 26.3.1", "known_error": "In our tests on 28 metals, its plasma frequencies missed the measured ones by 13% in the median and were mostly too high, most of all in the magnets Fe and FeSn, at 1.7 and 2.6 times the measured."}, "notes": ["BoltzTraP2 interpolated the bands from 1890 irreducible k-points. The sums over the Fermi surface are at 300 K, without spin–orbit coupling. The plasma frequency is Drude's, unscreened. All electrons are taken to have one mean free path λ, which isn't calculated. Correlations that make electrons heavier are left out."], "values": {"plasma_frequency_eV": 4.3, "rms_fermi_velocity_1e5_m_per_s": 4.35, "resistivity_times_mean_free_path_1e-16_ohm_m2": 12.2, "lowest_plasma_frequency_eV": 2.7, "highest_plasma_frequency_eV": 4.9, "resistivity_times_mean_free_path_along_best_axis_1e-16_ohm_m2": 9.66, "resistivity_times_mean_free_path_along_worst_axis_1e-16_ohm_m2": 25.6}, "structure": {"cell": {"a": 3.318, "c": 16.709}, "sites": [["Sr", "1a", 0, 0, 0], ["Sc", "2g", 0, 0, 0.2155], ["Sc", "2g", 0, 0, 0.4051], ["Cu", "1d", 0.5, 0.5, 0.5], ["Cu", "2h", 0.5, 0.5, 0.1343], ["Cu", "2h", 0.5, 0.5, 0.3094]], "relaxed_in": "r²SCAN", "starting_structure": "a guess, made by putting other elements into a known structure and scaling its cell"}, "ground_state": {"method": "r²SCAN", "program": "dft", "energy_above_hull_meV_per_atom": 64, "magnetic_order": "none"}, "notes_on_the_results": {"notes": ["The plasma frequency is 4.90 eV in the ab plane and 2.70 along c, with a root mean square of 4.30. On their own k-mesh, these sums have 0.69 states per eV and atom at the Fermi level.", "The resistivity times λ is 9.66 × 10⁻¹⁶ Ω m² in the ab plane and 25.6 along c, with a harmonic mean of 12.2."]}, "run_times": {"this_property": ["r²SCAN single point with band energies (10 atoms, 288 k-points, bands at 56 k-points): 17 s on 4 vCPUs (AMD EPYC).", "r²SCAN single point with band energies, 9 runs (10 atoms, 288 k-points): from 6 s (bands at 128 k-points) to 30 s (bands at 945 k-points) on 16 vCPUs, summing to 2.6 min.", "BoltzTraP2, band interpolation and Boltzmann transport, 5 runs (10 atoms, 9 bands): from 5 s (56 irreducible k-points) to 24 s (1,890 irreducible k-points) on 4 vCPUs (Intel Xeon), summing to 48 s.", "Together these used 46 vCPU-minutes."]}}